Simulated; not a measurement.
{"formula": "Tl2Ga2Te3", "space_group": "C2/m", "property": "orbital make-up of the electronic states", "method": {"name": "r²SCAN+rVV10, with Löwdin's projections of the states", "program": "our DFT code", "known_error": "In our tests on 61 crystals, our DFT code and VASP agreed within 0.05 eV on a centre and 1 point on a share nine times in ten, but another choice of orbitals often changes a share by 10 to 60% of itself, and typically moves a centre by 0.1 eV, or by 0.3 for an early metal's d and 0.7 for a metal's p."}, "notes": ["Our DFT code projects the states on free atoms' orbitals, made orthogonal by Löwdin's method, and our own script averages over energy, so counts and shares are approximate.", "A shell's centre is the mean energy of the middle 80% of its filled states, over all its element's atoms, and its marks are the means around their 10% and 90% points. Its count includes its share of the bonds, so a formally empty shell has one too.", "Energies are from the Fermi level, and states are counted down to −17 eV. A shell may have gaps between its marks, so its centre is a mean and needn't be a level. Weight in a distant band can pull a mark far out, and the centre too.", "Densities of states are of both spins, and are converged to about 5%, except beside narrow peaks and in dips. Those at the Fermi level are averaged over about 0.1 eV, so beside a steep edge they take in its tail.", "The rest of the states lies in shells that aren't named, such as most elements' outer s, or in no orbital, as between the atoms.", "These states are calculated without spin–orbit coupling, which would split Te 5p and Tl 6p."], "caution": "The crystal's structure or ground state is in some doubt; see the notes after the results.", "structure": {"cell": {"a": 7.645, "b": 13.028, "c": 9.454, "beta": 104.92}, "sites": [["Tl", "2a", 0, 0, 0], ["Tl", "2d", 0, 0.5, 0.5], ["Tl", "4g", 0, 0.3429, 0], ["Ga", "8j", 0.0431, 0.1698, 0.6329], ["Te", "4i", 0.2283, 0, 0.7346], ["Te", "8j", 0.2399, 0.1737, 0.2471]], "relaxed_in": "r²SCAN+rVV10", "starting_structure": "a guess, made by putting other elements into another crystal's structure, and relaxing or resizing it with learned potentials"}, "values": {"filled_shells": {"Tl 6s": {"electrons_per_atom": 1.9, "centre_eV": -5.82, "lower_mark_eV": -7.3, "upper_mark_eV": -2.0}, "Tl 6p": {"electrons_per_atom": 1.1, "centre_eV": null, "lower_mark_eV": null, "upper_mark_eV": -1.9}, "Ga 4s": {"electrons_per_atom": 1.2, "centre_eV": -7.42, "lower_mark_eV": -12.0, "upper_mark_eV": -3.8}, "Ga 4p": {"electrons_per_atom": 1.9, "centre_eV": null, "lower_mark_eV": null, "upper_mark_eV": -2.1}, "Te 5s": {"electrons_per_atom": 1.7, "centre_eV": -11.88, "lower_mark_eV": -12.8, "upper_mark_eV": -8.1}, "Te 5p": {"electrons_per_atom": 4.3, "centre_eV": -3.28, "lower_mark_eV": -6.7, "upper_mark_eV": -1.6}}, "states_at_the_fermi_level_per_eV_per_atom": 0.014, "mean_states_per_eV_per_atom_in_ranges_from_the_fermi_level": {"−1.5 to 0 eV": 0.14, "−0.3 to 0 eV": 0.012, "0 to 0.3 eV": 0.068, "0 to 1.5 eV": 0.38}, "shares_at_the_fermi_level_percent": {"Tl 6p": 39, "Te 5p": 24, "Ga 4s": 19, "Ga 4p": 7, "Te 5s": 4, "Tl 6s": 4, "the rest": 3}, "states_at_the_fermi_level_per_eV_per_atom_of_its_element": {"Tl 6s": 0.002, "Tl 6p": 0.019, "Ga 4s": 0.009, "Ga 4p": 0.003, "Te 5s": 0.001, "Te 5p": 0.008}}, "ground_state": {"method": "r²SCAN+rVV10", "program": "our DFT code", "energy_above_hull_meV_per_atom": 15, "magnetic_order": "none"}, "notes_on_the_results": {"notes": ["Part of Tl 6p lies far down, among the s bands, which pull its lower mark down to −12.2 eV, and can pull its centre too, which comes out at −4.54 eV, so neither is given as a value.", "Part of Ga 4p lies far down, among the s bands, which pull its lower mark down to −12.0 eV, and can pull its centre too, which comes out at −4.97 eV, so neither is given as a value.", "Within 1.5 eV of the Fermi level the density of states, per eV and atom and averaged over about 0.1 eV, is highest (0.60) at the upper end of that range. Within 1.5 eV of the Fermi level it is lowest (0.008) at −0.05 eV.", "The remaining notes are on the crystal's structure and ground state.", "The ground state's bands, in r²SCAN+rVV10, touch or overlap only slightly, and that functional can close a real gap."]}, "run_times": {"this_property": ["Our DFT code, r²SCAN+rVV10 single point with density of states (14 atoms, 144 k-points, 800-point k-mesh for the density of states): 68 s on 16 vCPUs (AMD EPYC)."]}}